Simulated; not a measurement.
{"reaction": "Ru(acac)2(CO)2 + BCl3 → Ru(acac)Cl(CO)2 + BCl2OC(CH3)(CHC(CH3)(O))", "what": "Exchange of ligands in the gas: acac on Ru changes places with Cl on the B of BCl3.", "abbreviations": {"acac": "acetylacetonate, C5H7O2"}, "about": "One reaction of two uncharged molecules in the gas. The first is a precursor for atomic layer or chemical vapour deposition, a fragment of one or the product of its earlier exchanges, and the other a co-reactant, etchant, by-product or radical that it may meet. Such reactions run where doses overlap, and are only analogues of those on a surface. The reaction was listed by rule, so the same pair may react faster in another way, and its molecules may never have been made. Each is taken as a monomer, though some, such as BH3 and many of Al's, dimerise. Formulas show which atoms are joined, and no multiple bonds.", "method": {"program": "PySCF 2.15.1, in Gaussian basis sets with density fitting. Elements beyond Kr have scalar-relativistic core potentials, and lighter ones no relativity.", "search": "The learned potential OrbMol-v2 searched each molecule's shapes, conformers and spins. It sought the path from random guesses with the bonds half made, and by drawing the free molecules together, and followed each saddle down on both sides. Isomers of one complex are taken to interconvert freely.", "structures": "The lowest few forms of each molecule and the lowest path's saddles were relaxed in ωB97X-D3(BJ), in def2-TZVP with def2-SVP on C and H. So were that path's intermediates, and the reactants' complex and the deepest one where the potential binds them by over 34 kJ/mol, in one whole spin. That functional also gave the harmonic vibrations (by finite differences), the dipoles, the Mayer bond orders and the Hirshfeld charges, whose free atoms are spherical, spin-restricted Hartree–Fock ones. A structure that is marked as repeated is ωB97X-V's instead, as are its vibrations.", "energies": "Single points on those structures in def2-TZVPD, with no counterpoise correction. ωB97M-V is the main method, and each molecule has the spin that is lowest in it. Open shells are unrestricted, and so is a singlet saddle, pair's complex or molecule with a partly filled d shell, where ωB97X-D3(BJ) finds that lower. Those states were tested for stability only in that functional, from which the others start. The d⁰ molecules of Cr, Ru and Os were tested too, unless a doubt says otherwise, but are taken as open shells only where all four functionals prefer that by 8 kJ/mol or more, since exact exchange favours it. Other singlet molecules are restricted and untested. r²SCAN has no exact exchange, and usually puts barriers too low. Spin–orbit coupling is left out, but for the levels of free O, OH and halogen atoms, which are from separate first-order PBE0 runs in our DFT code.", "thermal_terms": "Ideal gases at 1 bar, of rigid rotors with unscaled harmonic vibrations, each in one conformer. The entropy of modes under about 100 cm⁻¹ is damped by Grimme's formula. All the methods share these terms.", "rates": "Transition-state theory from the free reactants over each saddle, with Eckart's tunnelling. That is in series with their meeting, as hard spheres 5 Å across, and with the products' parting, by detailed balance with such a meeting (or for a single product, with its falling apart at kT/h). They're forward rates, in the limit of high pressure, with any complex in a steady state. An error of 10 kJ/mol changes one eightfold at 300 °C. The shared entropies' error can be tenfold too, and isn't in the spread."}, "known_errors": ["Against measurements on small molecules, ωB97M-V missed three of our five marks. Its reaction enthalpies are off by 7 kJ/mol on average (8%) in 27 cases with no transition metal, which passed, and by 20 (24%) in 14 with one, which missed. Its 16 rates of abstraction are off threefold on average, which passed. Its 12 other rates are off twentyfold, and their changes between like cases by 106%, which missed. The worst are its only two of transition metals: Ti(NMe2)4 with NH3 is ten million times too slow, for no known reason, and Fe(CO)4 with H2, which changes spin, 20,000 times too fast. Its 20 activation energies are off by 7 kJ/mol (42%), which missed. In that order CCSD(T), which lacks that Ti case, is off by 6%, 16%, elevenfold, eightfold and 21%. Four more cases have no calculated rate. Nearly all the rates are of silanes and germanes, and none is of Mo, W, Ru, Rh or Ir, nor of an exchange between centres, a silylation, an addition to an oxo or a transfer of O.", "In 47 random cases with a rate, most of them small, a separate search from other random starts gave one over ten times higher in 1 (2%), by 300,000 times, and over ten times lower in 2.", "DFT refines only the potential's lowest saddle for a stage, unless that fails. "], "molecules": {"Ru(acac)2(CO)2": {"spin": "singlet", "reacting_bonds": ["Ru–O 2.05 Å, order 0.52; summed over that group's 2 donor atoms, 0.96"], "charges_e": ["Ru +0.45"], "dipole_D": 2.99, "symmetry_number": 2}, "BCl3": {"spin": "singlet", "reacting_bonds": ["B–Cl 1.74 Å, order 1.33"], "charges_e": ["B +0.16"], "dipole_D": 0.0, "symmetry_number": 6}, "Ru(acac)Cl(CO)2": {"spin": "singlet", "reacting_bonds": ["Ru–Cl 2.31 Å, order 1.01"], "charges_e": ["Ru +0.46"], "dipole_D": 6.25, "symmetry_number": 1}, "BCl2OC(CH3)(CHC(CH3)(O))": {"spin": "singlet", "reacting_bonds": ["B–O 1.50 Å, order 0.91; summed over that group's 2 donor atoms, 1.82"], "charges_e": ["B +0.14"], "dipole_D": 7.62, "symmetry_number": 1}}, "reaction_enthalpy_at_298_K_kJ_mol": {"ωB97M-V": -28.5, "PW6B95-D3(BJ)": -34.7, "PBE0-D3(BJ)": -38.8, "r²SCAN-D4": -21.2, "range": "17.6 kJ/mol, 57% of their mean size", "signs": "agree"}, "of_which_zero_point_kJ_mol": 2.0, "reaction_entropy_at_298_K_J_mol_K": 25.8, "ωB97M-V_reaction_free_energy_at_1_bar_kJ_mol": {"100 °C": -38.4, "200 °C": -41.4, "300 °C": -44.5, "400 °C": -47.6}, "paths": [{"whole_spin": "singlet", "tries": 208, "path": "The lowest found. A lower one may exist.", "stages": [{"repeated": "So it was repeated in ωB97X-V, which gave any structure and vibrations here. ", "saddle_between": "the reactants' complex and an intermediate with both the old and the new bonds, by descents on the potential, whose saddle is like this one", "imaginary_mode_cm-1": "76i", "enthalpy_over_the_free_reactants_at_298_K_kJ_mol": {"ωB97M-V": -22.2, "PW6B95-D3(BJ)": -19.0, "PBE0-D3(BJ)": -18.1, "r²SCAN-D4": -3.6, "range": "18.6 kJ/mol, 118% of their mean size", "signs": "agree"}, "of_which_zero_point_kJ_mol": 1.4, "entropy_at_298_K_J_mol_K": -188.5, "parting": ["Ru–O 2.09 Å, order 0.41; summed over that group's 2 donor atoms, 0.47", "B–Cl 1.87 Å, order 1.02"], "forming": ["Ru–Cl 3.06 Å, order 0.19", "B–O 1.49 Å, order 0.82"], "charge_on_the_first_reactants_atoms_e": 0.38, "structure_Å": "Ru 0.00 0.00 0.00; C 0.78 1.53 3.97; H 0.99 2.53 4.36; H 1.64 0.86 4.15; H -0.09 1.12 4.50; C 0.46 1.54 2.50; O 0.50 0.40 1.94; C 0.10 2.75 1.88; H 0.10 3.65 2.49; C -0.37 2.88 0.56; C -0.86 4.21 0.07; H -0.46 4.42 -0.93; H -0.61 5.03 0.76; H -1.96 4.15 -0.03; O -0.45 1.95 -0.31; C 1.42 -3.98 1.18; H 1.58 -4.49 2.14; H 0.95 -4.68 0.48; H 2.38 -3.67 0.75; C 0.51 -2.78 1.32; O 0.50 -2.01 0.32; C -0.26 -2.65 2.51; H 0.01 -3.31 3.34; C -1.38 -1.86 2.69; C -2.10 -1.86 4.00; H -2.12 -0.84 4.40; H -3.15 -2.17 3.86; H -1.60 -2.53 4.71; O -1.82 -1.13 1.69; C 1.70 0.28 -0.57; O 2.78 0.47 -0.91; C -0.55 -0.44 -1.78; O -0.87 -0.69 -2.84; Cl -4.57 -1.44 1.81; B -3.10 -0.36 1.60; Cl -3.04 0.28 -0.16; Cl -3.09 1.07 2.77"}, {"saddle_between": "an intermediate with both the old and the new bonds and the products' complex, by descents on the potential, whose saddle is like this one", "imaginary_mode_cm-1": "69i", "enthalpy_over_the_free_reactants_at_298_K_kJ_mol": {"ωB97M-V": -27.9, "PW6B95-D3(BJ)": -19.6, "PBE0-D3(BJ)": -17.0, "r²SCAN-D4": -10.1, "range": "17.8 kJ/mol, 95% of their mean size", "signs": "agree"}, "of_which_zero_point_kJ_mol": 3.2, "entropy_at_298_K_J_mol_K": -183.5, "parting": ["Ru–O 2.12 Å, order 0.28", "B–Cl 2.72 Å, order 0.24"], "forming": ["Ru–Cl 2.35 Å, order 0.89", "B–O 1.37 Å, order 1.30"], "charge_on_the_first_reactants_atoms_e": 0.28, "structure_Å": "Ru 0.00 0.00 0.00; C -2.46 0.33 -2.61; H -3.01 1.21 -2.24; H -2.95 0.02 -3.55; H -2.51 -0.47 -1.86; C -1.04 0.74 -2.86; O -0.13 0.50 -2.06; C -0.73 1.50 -4.07; H -1.38 1.37 -4.94; C 0.23 2.44 -4.15; C 0.51 3.24 -5.39; H -0.12 2.92 -6.23; H 0.33 4.31 -5.18; H 1.57 3.13 -5.66; O 1.05 2.79 -3.13; C 3.13 -2.63 -1.48; H 3.14 -3.65 -1.88; H 3.52 -1.93 -2.24; H 3.81 -2.57 -0.62; C 1.76 -2.17 -1.05; O 1.71 -0.99 -0.62; C 0.67 -3.07 -1.17; H 0.88 -4.06 -1.56; C -0.66 -2.79 -0.82; C -1.71 -3.87 -1.00; H -2.50 -3.49 -1.66; H -1.29 -4.79 -1.43; H -2.17 -4.09 -0.03; O -1.12 -1.70 -0.35; C -1.51 0.98 0.51; O -2.43 1.58 0.83; C 0.35 -0.41 1.78; O 0.58 -0.66 2.86; Cl 1.31 1.95 0.08; B 0.74 3.56 -2.04; Cl 1.95 4.70 -1.48; Cl -0.96 3.83 -1.61"}], "lowest_complexes_found": [{"what": "the products' complex", "enthalpy_over_the_free_reactants_at_298_K_kJ_mol": {"ωB97M-V": -139.7, "PW6B95-D3(BJ)": -132.7, "PBE0-D3(BJ)": -132.8, "r²SCAN-D4": -120.3, "range": "19.4 kJ/mol, 15% of their mean size", "signs": "agree"}, "entropy_at_298_K_J_mol_K": -181.1, "parting": ["Ru–O 3.74 Å, order 0.00", "B–Cl 4.19 Å, order 0.00"], "forming": ["Ru–Cl 2.37 Å, order 0.87", "B–O 1.46 Å, order 1.01; summed over that group's 2 donor atoms, 1.98"], "other_bonds_between_the_two": ["Ru–Cl 2.54 Å, order 0.39"], "charge_on_the_first_reactants_atoms_e": 0.42}, {"what": "an intermediate with both the old and the new bonds", "enthalpy_over_the_free_reactants_at_298_K_kJ_mol": {"ωB97M-V": -48.4, "PW6B95-D3(BJ)": -41.0, "PBE0-D3(BJ)": -40.1, "r²SCAN-D4": -29.6, "range": "18.8 kJ/mol, 47% of their mean size", "signs": "agree"}, "entropy_at_298_K_J_mol_K": -175.3, "parting": ["Ru–O 2.16 Å, order 0.28", "B–Cl 1.95 Å, order 0.84"], "forming": ["Ru–Cl 2.44 Å, order 0.64", "B–O 1.43 Å, order 0.92"], "charge_on_the_first_reactants_atoms_e": 0.28}, {"what": "the reactants' complex", "enthalpy_over_the_free_reactants_at_298_K_kJ_mol": {"ωB97M-V": -50.1, "PW6B95-D3(BJ)": -37.9, "PBE0-D3(BJ)": -33.7, "r²SCAN-D4": -22.0, "range": "28.1 kJ/mol, 78% of their mean size", "signs": "agree"}, "entropy_at_298_K_J_mol_K": -195.7, "parting": ["Ru–O 2.08 Å, order 0.44; summed over that group's 2 donor atoms, 0.61", "B–Cl 1.83 Å, order 1.13"], "forming": ["Ru–Cl 3.49 Å, order 0.03", "B–O 1.55 Å, order 0.70"], "charge_on_the_first_reactants_atoms_e": 0.39}]}], "rates": {"°C": [100, 200, 300, 400], "log10_rate_constant_cm3_per_molecule_and_s": {"ωB97M-V": [-13.3, -13.8, -14.1, -14.3], "PW6B95-D3(BJ)": [-13.8, -14.3, -14.5, -14.7], "PBE0-D3(BJ)": [-14.0, -14.4, -14.6, -14.8], "r²SCAN-D4": [-15.9, -15.8, -15.8, -15.8], "range": [2.6, 2.0, 1.7, 1.5]}, "ωB97M-V_log10_chance_per_collision": [-3.6, -4.2, -4.6, -4.8], "ωB97M-V_limited_at_300_°C_by": "a saddle", "ωB97M-V_tunnelling_factor_at_the_highest_saddle": [1.0, 1.0, 1.0, 1.0]}, "doubts": ["Some of these results are doubtful; see the notes after them."], "notes_on_the_results": {"doubts": ["Its highest saddle lies below the free reactants in electronic energy, where transition-state theory overstates the rate. No barrier was sought on the way into the complex before it."]}, "run_times": ["search over shapes, conformers and spins, with the learned potential OrbMol-v2 (33 atoms): 311 s on 16 vCPUs (AMD EPYC).", "ωB97X-D3(BJ) relaxations and vibrations, and single points in four functionals, in PySCF (33 atoms): 7,561 s on 32 vCPUs (AMD EPYC).", "search over shapes, conformers and spins, with the learned potential OrbMol-v2, 3 runs (4 to 20 atoms): 11 to 197 s each on 4 vCPUs (AMD EPYC, Intel Xeon).", "ωB97X-D3(BJ) relaxations and vibrations, and single points in four functionals, in PySCF (4 atoms): 66 s on 4 vCPUs (AMD EPYC).", "ωB97X-D3(BJ) relaxations and vibrations, and single points in four functionals, in PySCF (20 atoms): 5,301 s on 16 vCPUs (Intel Xeon).", "ωB97X-D3(BJ) relaxations and vibrations, and single points in four functionals, in PySCF (17 atoms): 1,466 s on 8 vCPUs (AMD EPYC).", "search for a reaction's path, with the learned potential OrbMol-v2, 2 runs (37 atoms): 3,168 to 3,373 s each on 16 vCPUs (AMD EPYC).", "a saddle search in PySCF, with no result as it passed its time limit: 60,004 s on 32 vCPUs (AMD EPYC).", "ωB97X-D3(BJ) saddle search and vibrations, and single points in four functionals, in PySCF (37 atoms): 48,061 s on 60 vCPUs (AMD EPYC).", "ωB97X-V saddle search and vibrations, and single points in four functionals, in PySCF (37 atoms): 19,920 s on 32 vCPUs (AMD EPYC).", "ωB97X-D3(BJ) saddle search and vibrations, and single points in four functionals, in PySCF (37 atoms): 19,401 s on 32 vCPUs (AMD EPYC).", "ωB97X-D3(BJ) relaxation of a complex, its vibrations, and single points in four functionals, in PySCF, 3 runs (37 atoms): 18,484 to 24,658 s each on 32 vCPUs (AMD EPYC, Intel Xeon)."]}